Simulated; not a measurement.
{"material": "amorphous Si₉₁Mg₉ oxynitride with 36% N", "family": "silicate, aluminate and oxynitride glasses", "design": {"Al": 0, "Mg": 9, "Sr": 0, "La": 0, "Y": 0, "Sc": 0, "Ta": 0, "Ti": 0, "nitrogen": 36}, "nominal_atomic_percent": {"Si": 34.75, "Mg": 3.44, "O": 39.56, "N": 22.25}, "method": "One small cell of this glass, which a learned potential quenched from the melt. r²SCAN in the DFT code relaxed the atoms without spin, in a cell whose volume the potential had set, and HSE06 was run on the result. A gap lies between a cell's highest filled and lowest empty levels at Γ, so tail and defect states count. The formation energy is from the elements' crystals and O₂ and N₂ molecules, with no correction. The quench is many orders of magnitude faster than any real melt's, and the glass has no hydrogen or pores, so a deposited film may be denser or lighter. This composition may crystallise, unmix or lose nitrogen when it is really melted.", "check_against_measurements": "None of these values has been checked against measurements.", "atoms_in_the_cell": {"Mg": 3, "N": 18, "O": 32, "Si": 28}, "shows_crystalline_order": false, "formation_energy_ev_per_atom": -2.145, "r2scan_gap_ev": 3.626, "hse06_gap_ev": 4.579, "relaxation": {"converged": true, "steps": 7, "energy_change_ev": -0.099, "largest_force_left_ev_per_angstrom": 0.026}, "structure_from_the_learned_potential": {"cubic_cell_side_angstrom": 10.095, "positions_angstrom": {"Mg": [[7.782, 6.41, 3.672], [0.358, 1.328, 5.78], [9.508, 8.221, 6.265]], "N": [[3.829, 5.418, 7.698], [7.949, 4.184, 8.27], [1.752, 1.427, 4.301], [7.35, 1.384, 7.671], [7.364, 2.263, 2.922], [4.751, 2.45, 4.154], [4.062, 7.842, 6.318], [9.69, 6.982, 4.453], [0.922, 9.88, 9.72], [9.74, 0.741, 1.934], [2.662, 2.194, 9.797], [0.558, 7.901, 1.66], [6.127, 9.363, 9.227], [1.154, 5.693, 2.54], [9.168, 6.202, 6.836], [3.29, 9.581, 9.198], [1.488, 1.137, 7.458], [1.827, 6.008, 6.072]], "O": [[8.555, 3.338, 0.878], [1.977, 7.98, 4.312], [2.248, 6.208, 10.044], [0.039, 2.784, 9.164], [8.811, 4.504, 3.26], [1.466, 8.566, 6.973], [3.838, 0.464, 5.746], [5.925, 0.255, 2.636], [8.959, 0.044, 5.733], [7.566, 6.818, 9.05], [6.715, 7.7, 2.789], [7.465, 1.15, 0.379], [6.544, 4.466, 4.247], [9.883, 5.393, 0.049], [4.632, 8.724, 3.991], [5.312, 2.073, 9.18], [8.252, 2.95, 5.581], [1.669, 3.876, 7.73], [6.432, 6.261, 6.852], [0.831, 3.029, 2.47], [0.482, 4.299, 4.894], [6.297, 9.55, 5.941], [8.604, 8.834, 0.236], [3.266, 3.305, 5.839], [4.539, 5.365, 5.271], [4.643, 7.086, 9.431], [4.806, 2.387, 1.54], [2.321, 0.645, 1.83], [8.194, 8.911, 7.691], [4.582, 8.639, 1.332], [5.906, 3.433, 6.532], [4.223, 4.436, 0.047]], "Si": [[9.141, 3.984, 9.608], [4.625, 8.676, 9.794], [8.37, 1.838, 1.534], [3.689, 5.771, 9.363], [1.774, 9.731, 8.185], [6.524, 0.986, 9.173], [7.638, 0.025, 6.672], [7.594, 8.421, 9.167], [4.235, 2.807, 0.08], [5.193, 3.855, 5.112], [9.993, 9.36, 0.9], [4.751, 9.221, 5.51], [1.146, 1.418, 2.71], [7.386, 3.015, 7.069], [3.284, 1.809, 4.95], [4.83, 6.301, 6.612], [2.664, 4.627, 6.723], [0.394, 4.363, 3.25], [5.543, 8.768, 2.652], [1.494, 2.46, 8.507], [2.4, 0.535, 0.214], [0.914, 6.269, 0.906], [5.664, 1.831, 2.813], [7.799, 3.444, 4.039], [2.395, 7.602, 5.876], [0.834, 7.282, 3.299], [7.802, 5.868, 7.727], [0.152, 5.775, 5.649]]}}, "structure_relaxed_by_dft": {"cubic_cell_side_angstrom": 10.095, "positions_angstrom": {"Mg": [[7.812, 6.422, 3.558], [0.389, 1.251, 5.788], [9.459, 8.206, 6.221]], "N": [[3.835, 5.42, 7.7], [7.949, 4.186, 8.279], [1.759, 1.426, 4.305], [7.341, 1.393, 7.679], [7.366, 2.274, 2.921], [4.749, 2.46, 4.155], [4.052, 7.85, 6.32], [9.687, 6.978, 4.433], [0.91, 9.891, 9.712], [9.749, 0.732, 1.938], [2.65, 2.179, 9.818], [0.558, 7.885, 1.653], [6.135, 9.363, 9.231], [1.153, 5.68, 2.54], [9.156, 6.193, 6.84], [3.285, 9.574, 9.226], [1.512, 1.137, 7.458], [1.809, 6.007, 6.079]], "O": [[8.588, 3.326, 0.885], [1.977, 7.985, 4.306], [2.248, 6.21, 10.033], [0.032, 2.761, 9.128], [8.804, 4.508, 3.272], [1.464, 8.581, 6.954], [3.876, 0.479, 5.746], [5.897, 0.274, 2.64], [8.934, 0.044, 5.718], [7.578, 6.819, 9.068], [6.747, 7.742, 2.728], [7.445, 1.161, 0.392], [6.531, 4.473, 4.253], [9.898, 5.367, 0.045], [4.66, 8.711, 3.993], [5.276, 2.049, 9.186], [8.234, 2.955, 5.585], [1.696, 3.883, 7.761], [6.418, 6.286, 6.882], [0.813, 3.016, 2.463], [0.479, 4.294, 4.894], [6.31, 9.524, 5.955], [8.604, 8.826, 0.255], [3.29, 3.315, 5.847], [4.529, 5.384, 5.266], [4.647, 7.086, 9.429], [4.802, 2.402, 1.544], [2.328, 0.63, 1.846], [8.217, 8.918, 7.702], [4.583, 8.653, 1.329], [5.902, 3.464, 6.543], [4.22, 4.433, 0.028]], "Si": [[9.159, 3.962, 9.604], [4.628, 8.675, 9.797], [8.368, 1.837, 1.541], [3.688, 5.775, 9.365], [1.793, 9.722, 8.177], [6.502, 0.995, 9.183], [7.639, 0.028, 6.687], [7.601, 8.428, 9.167], [4.217, 2.81, 0.092], [5.172, 3.864, 5.116], [9.997, 9.356, 0.895], [4.764, 9.226, 5.508], [1.152, 1.412, 2.716], [7.375, 3.024, 7.077], [3.289, 1.818, 4.955], [4.823, 6.305, 6.614], [2.664, 4.639, 6.73], [0.393, 4.35, 3.253], [5.551, 8.784, 2.642], [1.51, 2.456, 8.516], [2.386, 0.524, 0.229], [0.925, 6.249, 0.905], [5.666, 1.846, 2.809], [7.782, 3.46, 4.047], [2.388, 7.599, 5.875], [0.843, 7.266, 3.288], [7.797, 5.868, 7.737], [0.131, 5.777, 5.634]]}}, "run_times": ["a learned potential's quench at 7 K/ps in LAMMPS, 4 melts to a run, 4 runs (396 to 403 atoms): 5,162 to 5,450 s each on 4 vCPUs (AMD EPYC).", "a learned potential's quench of 6 small cells in LAMMPS (81 atoms): 233 s on 4 vCPUs (AMD EPYC).", "r²SCAN relaxation, 6 runs (79 to 81 atoms): 23 to 66 s each on 16 vCPUs (AMD EPYC, Intel Xeon).", "r²SCAN single point, 6 runs (79 to 81 atoms): 8 to 22 s each on 16 vCPUs (AMD EPYC, Intel Xeon).", "HSE06 single point, 6 runs (79 to 81 atoms): 31 to 85 s each on 16 vCPUs (AMD EPYC, Intel Xeon)."]}